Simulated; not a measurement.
{"series": "On amorphous SiO₂ with 1.4 free OH per nm², a reagent hands one Cl to one Si atom, while the rest of it bonds to an O atom", "what_changes": "the reagent", "about": "These values are gathered from the members' own records, and the series may have further members that aren't given here. A pair of members is compared in the methods that have both. The methods disagree on it if two put it in opposite orders, each by more than any stated margin, and it's otherwise too close to tell if one is within that margin. Signs are counted likewise. A percentage is null where the mean size is within the margin. Agreement between methods doesn't show that they're right.", "quantities": [{"quantity": "the barrier from the lowest earlier minimum on the surface to the saddle, in eV", "methods_and_checks": [{"for": ["CCl₄", "COCl₂", "PCl₃", "POCl₃", "SO₂Cl₂"], "about": "A model of a step in thermal atomic layer etching. Materials and reagents are varied systematically, so this pair needn't be a known or workable etch. A star marks what is bound to the surface. Each gas is the one written molecule, though some would condense or form dimers, as those of Al and Ga do strongly. Plane-wave PAW DFT on slabs in the DFT code, with no zero-point terms. A learned potential proposed the structures, r²SCAN+rVV10 converged them, and any other method is a single point on those. This sort of step hasn't been checked against measurements on surfaces. RPBE has no dispersion term, so can put a state that dispersion binds, as it does a large adsorbed molecule, far too high. The methods' agreement is therefore also counted without it. A value “on a cluster” is a hybrid's on the slab, corrected to the named method on a cluster that is cut from it, and so isn't independent of that hybrid's. A search with twice the effort and another seed led DFT to a highest saddle or a product over 0.1 eV lower in 8 of 28 repeated cases (by up to 1.19 eV), and to another sort of outcome in 3. On bare oxides alone, it found a lower one in 4 of 7. Products in which the halogen has also taken the site of one of the surface's O weren't sought, so the series leave out the few that turned up. "}, {"for": ["CH₃COCl", "NbCl₅", "SOCl₂"], "about": "A model of a step in thermal atomic layer etching. Materials and reagents are varied systematically, so this pair needn't be a known or workable etch. A star marks what is bound to the surface. Each gas is the one written molecule, though some would condense or form dimers, as those of Al and Ga do strongly. Plane-wave PAW DFT on slabs in the DFT code, with no zero-point terms. A learned potential proposed the structures, r²SCAN+rVV10 converged them, and any other method is a single point on those. This sort of step hasn't been checked against measurements on surfaces. RPBE has no dispersion term, so can put a state that dispersion binds, as it does a large adsorbed molecule, far too high. The methods' agreement is therefore also counted without it. A search with twice the effort and another seed led DFT to a highest saddle or a product over 0.1 eV lower in 8 of 28 repeated cases (by up to 1.19 eV), and to another sort of outcome in 3. On bare oxides alone, it found a lower one in 4 of 7. Products in which the halogen has also taken the site of one of the surface's O weren't sought, so the series leave out the few that turned up. "}], "members": [{"member": "CCl₄", "note": "O* + CCl₄ → O–CCl₃* + Cl*. C goes to a bridging O of the same Si atom. The reacting Si is in a strained three-membered ring, so it's probably more reactive than most of a silica surface. It's on the prepared surface, which can rebuild to a lower form. Its path's highest saddle is another motion's."}, {"member": "CH₃COCl", "note": "O* + CH₃COCl → O–CO(CH₃)* + Cl*. C goes to a bridging O of the same Si atom. No path was converged up to one of its minima, so a higher saddle may lie there. The reacting Si is in a strained three-membered ring, so it's probably more reactive than most of a silica surface. It's on the prepared surface, which can rebuild to a lower form. Its own record lists a doubt. It counts from the gas bound at another site.", "r²SCAN+rVV10": 1.69, "HSE06-D3(BJ)": 1.85, "rev-vdW-DF2": 1.63, "RPBE": 1.79, "ωB97M-V": 1.89}, {"member": "COCl₂", "note": "O* + COCl₂ → O–COCl* + Cl*. C goes to a bridging O of the same Si atom. The reacting Si is in a strained three-membered ring, so it's probably more reactive than most of a silica surface. It's on the prepared surface, which can rebuild to a lower form. Its own record lists a doubt.", "r²SCAN+rVV10": 1.53, "CCSD(T) on a cluster": 1.85, "HSE06-D3(BJ)": 1.67, "rev-vdW-DF2": 1.54, "RPBE": 1.57, "ωB97M-V": 1.71}, {"member": "NbCl₅", "note": "O* + NbCl₅ → O–NbCl₄* + Cl*. Nb goes to a bridging O of the same Si atom. The Nb–O bond is already made at the path's start, and its forming may have a barrier. The reacting Si is in a strained three-membered ring, so it's probably more reactive than most of a silica surface. It's on the prepared surface, which can rebuild to a lower form. Its own record lists a doubt.", "r²SCAN+rVV10": 0.79, "HSE06-D3(BJ)": 0.78, "rev-vdW-DF2": 0.76, "RPBE": 1.04, "ωB97M-V": 0.8}, {"member": "PCl₃", "note": "O* + PCl₃ → O–PCl₂* + Cl*. P goes to a bridging O of the same Si atom. The reacting Si is in a strained three-membered ring, so it's probably more reactive than most of a silica surface. It's on the prepared surface, which can rebuild to a lower form. Its own record lists a doubt. ", "r²SCAN+rVV10": 1.54, "CCSD(T) on a cluster": 1.85, "HSE06-D3(BJ)": 1.7, "rev-vdW-DF2": 1.49, "RPBE": 1.6, "ωB97M-V": 1.73}, {"member": "POCl₃", "note": "O* + POCl₃ → O–POCl₂* + Cl*. P goes to a bridging O of the same Si atom. The reacting Si is in a strained three-membered ring, so it's probably more reactive than most of a silica surface. It's on the prepared surface, which can rebuild to a lower form. Its own record lists a doubt.", "r²SCAN+rVV10": 2.25, "CCSD(T) on a cluster": 2.58, "HSE06-D3(BJ)": 2.38, "rev-vdW-DF2": 2.18, "RPBE": 2.1, "ωB97M-V": 2.42}, {"member": "SOCl₂", "note": "O* + SOCl₂ → O–SOCl* + Cl*. S goes to a bridging O of the same Si atom. The reacting Si is in a strained three-membered ring, so it's probably more reactive than most of a silica surface. It's on the prepared surface, which can rebuild to a lower form. Its own record lists a doubt. It counts from the gas bound at another site.", "r²SCAN+rVV10": 1.58, "HSE06-D3(BJ)": 1.77, "rev-vdW-DF2": 1.51, "RPBE": 1.73, "ωB97M-V": 1.9}, {"member": "SO₂Cl₂", "note": "O* + SO₂Cl₂ → O–SO₂Cl* + Cl*. S goes to a bridging O of the same Si atom. The reacting Si is in a strained three-membered ring, so it's probably more reactive than most of a silica surface. It's on the prepared surface, which can rebuild to a lower form. Its own record lists a doubt.", "r²SCAN+rVV10": 2.15, "CCSD(T) on a cluster": 2.62, "HSE06-D3(BJ)": 2.42, "rev-vdW-DF2": 2.04, "RPBE": 2.3, "ωB97M-V": 2.52}], "agreement": {"margin": 0.03, "all methods but RPBE and CCSD(T) on a cluster": {"on_each_member's_sign": {"agree": 7, "disagree": 0}, "on_each_pair's_order": {"agree": 16, "disagree": 1, "too_close_to_tell": 4}}, "all methods": {"on_each_member's_sign": {"agree": 7, "disagree": 0}, "on_each_pair's_order": {"agree": 16, "disagree": 1, "too_close_to_tell": 4}}, "HSE06-D3(BJ) against r²SCAN+rVV10": {"on_each_member's_sign": {"agree": 7, "disagree": 0}, "on_each_pair's_order": {"agree": 19, "disagree": 1, "too_close_to_tell": 1}, "mean_difference": 0.149, "mean_absolute_difference_as_percent_of_the_mean_size": 9.2, "mean_absolute_difference_in_changes_between_members_as_percent_of_their_mean_size": 17.0}, "rev-vdW-DF2 against r²SCAN+rVV10": {"on_each_member's_sign": {"agree": 7, "disagree": 0}, "on_each_pair's_order": {"agree": 18, "disagree": 0, "too_close_to_tell": 3}, "mean_difference": -0.0543, "mean_absolute_difference_as_percent_of_the_mean_size": 3.5, "mean_absolute_difference_in_changes_between_members_as_percent_of_their_mean_size": 8.0}, "ωB97M-V against r²SCAN+rVV10": {"on_each_member's_sign": {"agree": 7, "disagree": 0}, "on_each_pair's_order": {"agree": 18, "disagree": 1, "too_close_to_tell": 2}, "mean_difference": 0.206, "mean_absolute_difference_as_percent_of_the_mean_size": 12.5, "mean_absolute_difference_in_changes_between_members_as_percent_of_their_mean_size": 24.3}, "RPBE against r²SCAN+rVV10": {"on_each_member's_sign": {"agree": 7, "disagree": 0}, "on_each_pair's_order": {"agree": 19, "disagree": 1, "too_close_to_tell": 1}, "mean_difference": 0.0857, "mean_absolute_difference_as_percent_of_the_mean_size": 7.8, "mean_absolute_difference_in_changes_between_members_as_percent_of_their_mean_size": 26.2}, "CCSD(T) on a cluster against r²SCAN+rVV10": {"on_each_member's_sign": {"agree": 4, "disagree": 0}, "on_each_pair's_order": {"agree": 4, "disagree": 1, "too_close_to_tell": 1}, "mean_difference": 0.358, "mean_absolute_difference_as_percent_of_the_mean_size": 19.1, "mean_absolute_difference_in_changes_between_members_as_percent_of_their_mean_size": 17.7}}}, {"quantity": "the largest rise on the whole way from the reactants to the products, any desorption included, in eV", "methods_and_checks": [{"for": ["CCl₄", "COCl₂", "PCl₃", "POCl₃", "SO₂Cl₂"], "about": "A model of a step in thermal atomic layer etching. Materials and reagents are varied systematically, so this pair needn't be a known or workable etch. A star marks what is bound to the surface. Each gas is the one written molecule, though some would condense or form dimers, as those of Al and Ga do strongly. Plane-wave PAW DFT on slabs in the DFT code, with no zero-point terms. A learned potential proposed the structures, r²SCAN+rVV10 converged them, and any other method is a single point on those. This sort of step hasn't been checked against measurements on surfaces. RPBE has no dispersion term, so can put a state that dispersion binds, as it does a large adsorbed molecule, far too high. The methods' agreement is therefore also counted without it. A value “on a cluster” is a hybrid's on the slab, corrected to the named method on a cluster that is cut from it, and so isn't independent of that hybrid's. A search with twice the effort and another seed led DFT to a highest saddle or a product over 0.1 eV lower in 8 of 28 repeated cases (by up to 1.19 eV), and to another sort of outcome in 3. On bare oxides alone, it found a lower one in 4 of 7. Products in which the halogen has also taken the site of one of the surface's O weren't sought, so the series leave out the few that turned up. "}, {"for": ["CH₃COCl", "NbCl₅", "SOCl₂"], "about": "A model of a step in thermal atomic layer etching. Materials and reagents are varied systematically, so this pair needn't be a known or workable etch. A star marks what is bound to the surface. Each gas is the one written molecule, though some would condense or form dimers, as those of Al and Ga do strongly. Plane-wave PAW DFT on slabs in the DFT code, with no zero-point terms. A learned potential proposed the structures, r²SCAN+rVV10 converged them, and any other method is a single point on those. This sort of step hasn't been checked against measurements on surfaces. RPBE has no dispersion term, so can put a state that dispersion binds, as it does a large adsorbed molecule, far too high. The methods' agreement is therefore also counted without it. A search with twice the effort and another seed led DFT to a highest saddle or a product over 0.1 eV lower in 8 of 28 repeated cases (by up to 1.19 eV), and to another sort of outcome in 3. On bare oxides alone, it found a lower one in 4 of 7. Products in which the halogen has also taken the site of one of the surface's O weren't sought, so the series leave out the few that turned up. "}], "members": [{"member": "CCl₄", "note": "O* + CCl₄ → O–CCl₃* + Cl*. C goes to a bridging O of the same Si atom. The reacting Si is in a strained three-membered ring, so it's probably more reactive than most of a silica surface. It's on the prepared surface, which can rebuild to a lower form. Its path's highest saddle is another motion's."}, {"member": "CH₃COCl", "note": "O* + CH₃COCl → O–CO(CH₃)* + Cl*. C goes to a bridging O of the same Si atom. No path was converged up to one of its minima, so a higher saddle may lie there. The reacting Si is in a strained three-membered ring, so it's probably more reactive than most of a silica surface. It's on the prepared surface, which can rebuild to a lower form. Its own record lists a doubt. It counts from the gas bound at another site.", "r²SCAN+rVV10": 1.69, "HSE06-D3(BJ)": 1.85, "rev-vdW-DF2": 1.63, "RPBE": 1.79, "ωB97M-V": 1.89}, {"member": "COCl₂", "note": "O* + COCl₂ → O–COCl* + Cl*. C goes to a bridging O of the same Si atom. The reacting Si is in a strained three-membered ring, so it's probably more reactive than most of a silica surface. It's on the prepared surface, which can rebuild to a lower form. Its own record lists a doubt.", "r²SCAN+rVV10": 1.53, "CCSD(T) on a cluster": 1.85, "HSE06-D3(BJ)": 1.67, "rev-vdW-DF2": 1.54, "RPBE": 1.94, "ωB97M-V": 1.71}, {"member": "NbCl₅", "note": "O* + NbCl₅ → O–NbCl₄* + Cl*. Nb goes to a bridging O of the same Si atom. The Nb–O bond is already made at the path's start, and its forming may have a barrier. The reacting Si is in a strained three-membered ring, so it's probably more reactive than most of a silica surface. It's on the prepared surface, which can rebuild to a lower form. Its own record lists a doubt.", "r²SCAN+rVV10": 0.79, "HSE06-D3(BJ)": 0.78, "rev-vdW-DF2": 0.76, "RPBE": 1.18, "ωB97M-V": 0.8}, {"member": "PCl₃", "note": "O* + PCl₃ → O–PCl₂* + Cl*. P goes to a bridging O of the same Si atom. The reacting Si is in a strained three-membered ring, so it's probably more reactive than most of a silica surface. It's on the prepared surface, which can rebuild to a lower form. Its own record lists a doubt. ", "r²SCAN+rVV10": 1.54, "CCSD(T) on a cluster": 1.85, "HSE06-D3(BJ)": 1.7, "rev-vdW-DF2": 1.49, "RPBE": 2.03, "ωB97M-V": 1.73}, {"member": "POCl₃", "note": "O* + POCl₃ → O–POCl₂* + Cl*. P goes to a bridging O of the same Si atom. The reacting Si is in a strained three-membered ring, so it's probably more reactive than most of a silica surface. It's on the prepared surface, which can rebuild to a lower form. Its own record lists a doubt.", "r²SCAN+rVV10": 2.25, "CCSD(T) on a cluster": 2.58, "HSE06-D3(BJ)": 2.38, "rev-vdW-DF2": 2.18, "RPBE": 2.38, "ωB97M-V": 2.42}, {"member": "SOCl₂", "note": "O* + SOCl₂ → O–SOCl* + Cl*. S goes to a bridging O of the same Si atom. The reacting Si is in a strained three-membered ring, so it's probably more reactive than most of a silica surface. It's on the prepared surface, which can rebuild to a lower form. Its own record lists a doubt. It counts from the gas bound at another site.", "r²SCAN+rVV10": 1.58, "HSE06-D3(BJ)": 1.77, "rev-vdW-DF2": 1.51, "RPBE": 1.85, "ωB97M-V": 1.9}, {"member": "SO₂Cl₂", "note": "O* + SO₂Cl₂ → O–SO₂Cl* + Cl*. S goes to a bridging O of the same Si atom. The reacting Si is in a strained three-membered ring, so it's probably more reactive than most of a silica surface. It's on the prepared surface, which can rebuild to a lower form. Its own record lists a doubt.", "r²SCAN+rVV10": 2.15, "CCSD(T) on a cluster": 2.62, "HSE06-D3(BJ)": 2.42, "rev-vdW-DF2": 2.04, "RPBE": 2.59, "ωB97M-V": 2.52}], "agreement": {"margin": 0.03, "all methods but RPBE and CCSD(T) on a cluster": {"on_each_member's_sign": {"agree": 7, "disagree": 0}, "on_each_pair's_order": {"agree": 16, "disagree": 1, "too_close_to_tell": 4}}, "all methods": {"on_each_member's_sign": {"agree": 7, "disagree": 0}, "on_each_pair's_order": {"agree": 14, "disagree": 7}}, "HSE06-D3(BJ) against r²SCAN+rVV10": {"on_each_member's_sign": {"agree": 7, "disagree": 0}, "on_each_pair's_order": {"agree": 19, "disagree": 1, "too_close_to_tell": 1}, "mean_difference": 0.149, "mean_absolute_difference_as_percent_of_the_mean_size": 9.2, "mean_absolute_difference_in_changes_between_members_as_percent_of_their_mean_size": 17.0}, "rev-vdW-DF2 against r²SCAN+rVV10": {"on_each_member's_sign": {"agree": 7, "disagree": 0}, "on_each_pair's_order": {"agree": 18, "disagree": 0, "too_close_to_tell": 3}, "mean_difference": -0.0543, "mean_absolute_difference_as_percent_of_the_mean_size": 3.5, "mean_absolute_difference_in_changes_between_members_as_percent_of_their_mean_size": 8.0}, "ωB97M-V against r²SCAN+rVV10": {"on_each_member's_sign": {"agree": 7, "disagree": 0}, "on_each_pair's_order": {"agree": 18, "disagree": 1, "too_close_to_tell": 2}, "mean_difference": 0.206, "mean_absolute_difference_as_percent_of_the_mean_size": 12.5, "mean_absolute_difference_in_changes_between_members_as_percent_of_their_mean_size": 24.3}, "RPBE against r²SCAN+rVV10": {"on_each_member's_sign": {"agree": 7, "disagree": 0}, "on_each_pair's_order": {"agree": 14, "disagree": 6, "too_close_to_tell": 1}, "mean_difference": 0.319, "mean_absolute_difference_as_percent_of_the_mean_size": 19.3, "mean_absolute_difference_in_changes_between_members_as_percent_of_their_mean_size": 33.4}, "CCSD(T) on a cluster against r²SCAN+rVV10": {"on_each_member's_sign": {"agree": 4, "disagree": 0}, "on_each_pair's_order": {"agree": 4, "disagree": 1, "too_close_to_tell": 1}, "mean_difference": 0.358, "mean_absolute_difference_as_percent_of_the_mean_size": 19.1, "mean_absolute_difference_in_changes_between_members_as_percent_of_their_mean_size": 17.7}}}, {"quantity": "the saddle's energy from the gas, in eV", "methods_and_checks": [{"for": ["CCl₄", "COCl₂", "PCl₃", "POCl₃", "SO₂Cl₂"], "about": "A model of a step in thermal atomic layer etching. Materials and reagents are varied systematically, so this pair needn't be a known or workable etch. A star marks what is bound to the surface. Each gas is the one written molecule, though some would condense or form dimers, as those of Al and Ga do strongly. Plane-wave PAW DFT on slabs in the DFT code, with no zero-point terms. A learned potential proposed the structures, r²SCAN+rVV10 converged them, and any other method is a single point on those. This sort of step hasn't been checked against measurements on surfaces. RPBE has no dispersion term, so can put a state that dispersion binds, as it does a large adsorbed molecule, far too high. The methods' agreement is therefore also counted without it. A value “on a cluster” is a hybrid's on the slab, corrected to the named method on a cluster that is cut from it, and so isn't independent of that hybrid's. A search with twice the effort and another seed led DFT to a highest saddle or a product over 0.1 eV lower in 8 of 28 repeated cases (by up to 1.19 eV), and to another sort of outcome in 3. On bare oxides alone, it found a lower one in 4 of 7. Products in which the halogen has also taken the site of one of the surface's O weren't sought, so the series leave out the few that turned up. "}, {"for": ["CH₃COCl", "NbCl₅", "SOCl₂"], "about": "A model of a step in thermal atomic layer etching. Materials and reagents are varied systematically, so this pair needn't be a known or workable etch. A star marks what is bound to the surface. Each gas is the one written molecule, though some would condense or form dimers, as those of Al and Ga do strongly. Plane-wave PAW DFT on slabs in the DFT code, with no zero-point terms. A learned potential proposed the structures, r²SCAN+rVV10 converged them, and any other method is a single point on those. This sort of step hasn't been checked against measurements on surfaces. RPBE has no dispersion term, so can put a state that dispersion binds, as it does a large adsorbed molecule, far too high. The methods' agreement is therefore also counted without it. A search with twice the effort and another seed led DFT to a highest saddle or a product over 0.1 eV lower in 8 of 28 repeated cases (by up to 1.19 eV), and to another sort of outcome in 3. On bare oxides alone, it found a lower one in 4 of 7. Products in which the halogen has also taken the site of one of the surface's O weren't sought, so the series leave out the few that turned up. "}], "members": [{"member": "CCl₄", "note": "O* + CCl₄ → O–CCl₃* + Cl*. C goes to a bridging O of the same Si atom. The reacting Si is in a strained three-membered ring, so it's probably more reactive than most of a silica surface. It's on the prepared surface, which can rebuild to a lower form. Its path's highest saddle is another motion's."}, {"member": "CH₃COCl", "note": "O* + CH₃COCl → O–CO(CH₃)* + Cl*. C goes to a bridging O of the same Si atom. No path was converged up to one of its minima, so a higher saddle may lie there. The reacting Si is in a strained three-membered ring, so it's probably more reactive than most of a silica surface. It's on the prepared surface, which can rebuild to a lower form. Its own record lists a doubt.", "r²SCAN+rVV10": 0.73, "HSE06-D3(BJ)": 0.91, "rev-vdW-DF2": 0.8, "RPBE": 1.67, "ωB97M-V": 0.92}, {"member": "COCl₂", "note": "O* + COCl₂ → O–COCl* + Cl*. C goes to a bridging O of the same Si atom. The reacting Si is in a strained three-membered ring, so it's probably more reactive than most of a silica surface. It's on the prepared surface, which can rebuild to a lower form. Its own record lists a doubt.", "r²SCAN+rVV10": 0.99, "CCSD(T) on a cluster": 1.27, "HSE06-D3(BJ)": 1.09, "rev-vdW-DF2": 1.07, "RPBE": 1.94, "ωB97M-V": 1.13}, {"member": "NbCl₅", "note": "O* + NbCl₅ → O–NbCl₄* + Cl*. Nb goes to a bridging O of the same Si atom. The Nb–O bond is already made at the path's start, and its forming may have a barrier. The reacting Si is in a strained three-membered ring, so it's probably more reactive than most of a silica surface. It's on the prepared surface, which can rebuild to a lower form. Its own record lists a doubt.", "r²SCAN+rVV10": -0.19, "HSE06-D3(BJ)": -0.26, "rev-vdW-DF2": -0.04, "RPBE": 1.18, "ωB97M-V": -0.23}, {"member": "PCl₃", "note": "O* + PCl₃ → O–PCl₂* + Cl*. P goes to a bridging O of the same Si atom. The reacting Si is in a strained three-membered ring, so it's probably more reactive than most of a silica surface. It's on the prepared surface, which can rebuild to a lower form. Its own record lists a doubt. ", "r²SCAN+rVV10": 0.93, "CCSD(T) on a cluster": 1.18, "HSE06-D3(BJ)": 0.96, "rev-vdW-DF2": 0.95, "RPBE": 2.03, "ωB97M-V": 1.05}, {"member": "POCl₃", "note": "O* + POCl₃ → O–POCl₂* + Cl*. P goes to a bridging O of the same Si atom. The reacting Si is in a strained three-membered ring, so it's probably more reactive than most of a silica surface. It's on the prepared surface, which can rebuild to a lower form. Its own record lists a doubt.", "r²SCAN+rVV10": 1.43, "CCSD(T) on a cluster": 1.67, "HSE06-D3(BJ)": 1.41, "rev-vdW-DF2": 1.45, "RPBE": 2.38, "ωB97M-V": 1.52}, {"member": "SOCl₂", "note": "O* + SOCl₂ → O–SOCl* + Cl*. S goes to a bridging O of the same Si atom. The reacting Si is in a strained three-membered ring, so it's probably more reactive than most of a silica surface. It's on the prepared surface, which can rebuild to a lower form. Its own record lists a doubt.", "r²SCAN+rVV10": 0.83, "HSE06-D3(BJ)": 0.96, "rev-vdW-DF2": 0.86, "RPBE": 1.85, "ωB97M-V": 1.07}, {"member": "SO₂Cl₂", "note": "O* + SO₂Cl₂ → O–SO₂Cl* + Cl*. S goes to a bridging O of the same Si atom. The reacting Si is in a strained three-membered ring, so it's probably more reactive than most of a silica surface. It's on the prepared surface, which can rebuild to a lower form. Its own record lists a doubt.", "r²SCAN+rVV10": 1.52, "CCSD(T) on a cluster": 1.94, "HSE06-D3(BJ)": 1.71, "rev-vdW-DF2": 1.51, "RPBE": 2.59, "ωB97M-V": 1.84}], "agreement": {"margin": 0.03, "all methods but RPBE and CCSD(T) on a cluster": {"on_each_member's_sign": {"agree": 7, "disagree": 0}, "on_each_pair's_order": {"agree": 20, "disagree": 0, "too_close_to_tell": 1}}, "all methods": {"on_each_member's_sign": {"agree": 6, "disagree": 1}, "on_each_pair's_order": {"agree": 19, "disagree": 1, "too_close_to_tell": 1}}, "HSE06-D3(BJ) against r²SCAN+rVV10": {"on_each_member's_sign": {"agree": 7, "disagree": 0}, "on_each_pair's_order": {"agree": 20, "disagree": 0, "too_close_to_tell": 1}, "mean_difference": 0.0771, "mean_absolute_difference_as_percent_of_the_mean_size": 10.9, "mean_absolute_difference_in_changes_between_members_as_percent_of_their_mean_size": 19.1}, "rev-vdW-DF2 against r²SCAN+rVV10": {"on_each_member's_sign": {"agree": 7, "disagree": 0}, "on_each_pair's_order": {"agree": 21, "disagree": 0}, "mean_difference": 0.0514, "mean_absolute_difference_as_percent_of_the_mean_size": 5.7, "mean_absolute_difference_in_changes_between_members_as_percent_of_their_mean_size": 9.7}, "ωB97M-V against r²SCAN+rVV10": {"on_each_member's_sign": {"agree": 7, "disagree": 0}, "on_each_pair's_order": {"agree": 20, "disagree": 0, "too_close_to_tell": 1}, "mean_difference": 0.151, "mean_absolute_difference_as_percent_of_the_mean_size": 17.2, "mean_absolute_difference_in_changes_between_members_as_percent_of_their_mean_size": 21.7}, "RPBE against r²SCAN+rVV10": {"on_each_member's_sign": {"agree": 6, "disagree": 1}, "on_each_pair's_order": {"agree": 20, "disagree": 1}, "mean_difference": 1.06, "mean_absolute_difference_as_percent_of_the_mean_size": 111.8, "mean_absolute_difference_in_changes_between_members_as_percent_of_their_mean_size": 25.6}, "CCSD(T) on a cluster against r²SCAN+rVV10": {"on_each_member's_sign": {"agree": 4, "disagree": 0}, "on_each_pair's_order": {"agree": 6, "disagree": 0}, "mean_difference": 0.297, "mean_absolute_difference_as_percent_of_the_mean_size": 24.4, "mean_absolute_difference_in_changes_between_members_as_percent_of_their_mean_size": 25.8}}}, {"quantity": "the adsorption energy, in eV", "methods_and_checks": [{"for": ["CCl₄", "COCl₂", "PCl₃", "POCl₃", "SO₂Cl₂"], "about": "A model of a step in thermal atomic layer etching. Materials and reagents are varied systematically, so this pair needn't be a known or workable etch. A star marks what is bound to the surface. Each gas is the one written molecule, though some would condense or form dimers, as those of Al and Ga do strongly. Plane-wave PAW DFT on slabs in the DFT code, with no zero-point terms. A learned potential proposed the structures, r²SCAN+rVV10 converged them, and any other method is a single point on those. This sort of step hasn't been checked against measurements on surfaces. RPBE has no dispersion term, so can put a state that dispersion binds, as it does a large adsorbed molecule, far too high. The methods' agreement is therefore also counted without it. A value “on a cluster” is a hybrid's on the slab, corrected to the named method on a cluster that is cut from it, and so isn't independent of that hybrid's. A search with twice the effort and another seed led DFT to a highest saddle or a product over 0.1 eV lower in 8 of 28 repeated cases (by up to 1.19 eV), and to another sort of outcome in 3. On bare oxides alone, it found a lower one in 4 of 7. Products in which the halogen has also taken the site of one of the surface's O weren't sought, so the series leave out the few that turned up. "}, {"for": ["CH₃COCl", "NbCl₅", "SOCl₂"], "about": "A model of a step in thermal atomic layer etching. Materials and reagents are varied systematically, so this pair needn't be a known or workable etch. A star marks what is bound to the surface. Each gas is the one written molecule, though some would condense or form dimers, as those of Al and Ga do strongly. Plane-wave PAW DFT on slabs in the DFT code, with no zero-point terms. A learned potential proposed the structures, r²SCAN+rVV10 converged them, and any other method is a single point on those. This sort of step hasn't been checked against measurements on surfaces. RPBE has no dispersion term, so can put a state that dispersion binds, as it does a large adsorbed molecule, far too high. The methods' agreement is therefore also counted without it. A search with twice the effort and another seed led DFT to a highest saddle or a product over 0.1 eV lower in 8 of 28 repeated cases (by up to 1.19 eV), and to another sort of outcome in 3. On bare oxides alone, it found a lower one in 4 of 7. Products in which the halogen has also taken the site of one of the surface's O weren't sought, so the series leave out the few that turned up. "}], "members": [{"member": "CCl₄", "note": "O* + CCl₄ → O–CCl₃* + Cl*. The reacting Si is in a strained three-membered ring, so it's probably more reactive than most of a silica surface. It's on the prepared surface, which can rebuild to a lower form. Its own record lists a doubt.", "r²SCAN+rVV10": -0.56, "CCSD(T) on a cluster": -0.61, "HSE06-D3(BJ)": -0.62, "rev-vdW-DF2": -0.48, "RPBE": 0.35, "ωB97M-V on a cluster": -0.61}, {"member": "CH₃COCl", "note": "O* + CH₃COCl → O–CO(CH₃)* + Cl*. The reacting Si is in a strained three-membered ring, so it's probably more reactive than most of a silica surface. It's on the prepared surface, which can rebuild to a lower form. Its own record lists a doubt.", "r²SCAN+rVV10": -0.96, "HSE06-D3(BJ)": -0.94, "rev-vdW-DF2": -0.84, "RPBE": -0.12, "ωB97M-V": -0.97}, {"member": "COCl₂", "note": "O* + COCl₂ → O–COCl* + Cl*. The reacting Si is in a strained three-membered ring, so it's probably more reactive than most of a silica surface. It's on the prepared surface, which can rebuild to a lower form. Its own record lists a doubt.", "r²SCAN+rVV10": -0.54, "CCSD(T) on a cluster": -0.58, "HSE06-D3(BJ)": -0.58, "rev-vdW-DF2": -0.46, "RPBE": 0.37, "ωB97M-V": -0.58}, {"member": "NbCl₅", "note": "O* + NbCl₅ → O–NbCl₄* + Cl*. The gas is bound as an adduct, by its Nb to the surface's O. The reacting Si is in a strained three-membered ring, so it's probably more reactive than most of a silica surface. It's on the prepared surface, which can rebuild to a lower form. Its own record lists a doubt.", "r²SCAN+rVV10": -0.98, "HSE06-D3(BJ)": -1.04, "rev-vdW-DF2": -0.8, "RPBE": 0.14, "ωB97M-V": -1.03}, {"member": "PCl₃", "note": "O* + PCl₃ → O–PCl₂* + Cl*. The reacting Si is in a strained three-membered ring, so it's probably more reactive than most of a silica surface. It's on the prepared surface, which can rebuild to a lower form. Its own record lists a doubt.", "r²SCAN+rVV10": -0.61, "CCSD(T) on a cluster": -0.67, "HSE06-D3(BJ)": -0.74, "rev-vdW-DF2": -0.55, "RPBE": 0.43, "ωB97M-V": -0.68}, {"member": "POCl₃", "note": "O* + POCl₃ → O–POCl₂* + Cl*. The reacting Si is in a strained three-membered ring, so it's probably more reactive than most of a silica surface. It's on the prepared surface, which can rebuild to a lower form. Its own record lists a doubt.", "r²SCAN+rVV10": -0.83, "CCSD(T) on a cluster": -0.9, "HSE06-D3(BJ)": -0.97, "rev-vdW-DF2": -0.73, "RPBE": 0.28, "ωB97M-V": -0.89}, {"member": "SOCl₂", "note": "O* + SOCl₂ → O–SOCl* + Cl*. The reacting Si is in a strained three-membered ring, so it's probably more reactive than most of a silica surface. It's on the prepared surface, which can rebuild to a lower form. Its own record lists a doubt.", "r²SCAN+rVV10": -0.75, "HSE06-D3(BJ)": -0.82, "rev-vdW-DF2": -0.65, "RPBE": 0.12, "ωB97M-V": -0.83}, {"member": "SO₂Cl₂", "note": "O* + SO₂Cl₂ → O–SO₂Cl* + Cl*. The reacting Si is in a strained three-membered ring, so it's probably more reactive than most of a silica surface. It's on the prepared surface, which can rebuild to a lower form. Its own record lists a doubt.", "r²SCAN+rVV10": -0.63, "CCSD(T) on a cluster": -0.68, "HSE06-D3(BJ)": -0.71, "rev-vdW-DF2": -0.53, "RPBE": 0.29, "ωB97M-V": -0.67}], "agreement": {"margin": 0.03, "all methods but CCSD(T) on a cluster and RPBE and ωB97M-V on a cluster": {"on_each_member's_sign": {"agree": 8, "disagree": 0}, "on_each_pair's_order": {"agree": 24, "disagree": 1, "too_close_to_tell": 3}}, "all methods": {"on_each_member's_sign": {"agree": 1, "disagree": 7}, "on_each_pair's_order": {"agree": 19, "disagree": 4, "too_close_to_tell": 5}}, "HSE06-D3(BJ) against r²SCAN+rVV10": {"on_each_member's_sign": {"agree": 8, "disagree": 0}, "on_each_pair's_order": {"agree": 24, "disagree": 0, "too_close_to_tell": 4}, "mean_difference": -0.07, "mean_absolute_difference_as_percent_of_the_mean_size": 10.2, "mean_absolute_difference_in_changes_between_members_as_percent_of_their_mean_size": 28.0}, "rev-vdW-DF2 against r²SCAN+rVV10": {"on_each_member's_sign": {"agree": 8, "disagree": 0}, "on_each_pair's_order": {"agree": 25, "disagree": 0, "too_close_to_tell": 3}, "mean_difference": 0.102, "mean_absolute_difference_as_percent_of_the_mean_size": 14.0, "mean_absolute_difference_in_changes_between_members_as_percent_of_their_mean_size": 18.8}, "ωB97M-V against r²SCAN+rVV10": {"on_each_member's_sign": {"agree": 7, "disagree": 0}, "on_each_pair's_order": {"agree": 19, "disagree": 0, "too_close_to_tell": 2}, "mean_difference": -0.05, "mean_absolute_difference_as_percent_of_the_mean_size": 6.6, "mean_absolute_difference_in_changes_between_members_as_percent_of_their_mean_size": 13.1}, "RPBE against r²SCAN+rVV10": {"on_each_member's_sign": {"agree": 1, "disagree": 7}, "on_each_pair's_order": {"agree": 20, "disagree": 3, "too_close_to_tell": 5}, "mean_difference": 0.965, "mean_absolute_difference_as_percent_of_the_mean_size": 131.7, "mean_absolute_difference_in_changes_between_members_as_percent_of_their_mean_size": 60.8}, "CCSD(T) on a cluster against r²SCAN+rVV10": {"on_each_member's_sign": {"agree": 5, "disagree": 0}, "on_each_pair's_order": {"agree": 8, "disagree": 0, "too_close_to_tell": 2}, "mean_difference": -0.054, "mean_absolute_difference_as_percent_of_the_mean_size": 8.5, "mean_absolute_difference_in_changes_between_members_as_percent_of_their_mean_size": 10.8}}}, {"quantity": "the reaction energy, in eV", "methods_and_checks": [{"for": ["CCl₄", "COCl₂", "PCl₃", "POCl₃", "SO₂Cl₂"], "about": "A model of a step in thermal atomic layer etching. Materials and reagents are varied systematically, so this pair needn't be a known or workable etch. A star marks what is bound to the surface. Each gas is the one written molecule, though some would condense or form dimers, as those of Al and Ga do strongly. Plane-wave PAW DFT on slabs in the DFT code, with no zero-point terms. A learned potential proposed the structures, r²SCAN+rVV10 converged them, and any other method is a single point on those. This sort of step hasn't been checked against measurements on surfaces. RPBE has no dispersion term, so can put a state that dispersion binds, as it does a large adsorbed molecule, far too high. The methods' agreement is therefore also counted without it. A value “on a cluster” is a hybrid's on the slab, corrected to the named method on a cluster that is cut from it, and so isn't independent of that hybrid's. A search with twice the effort and another seed led DFT to a highest saddle or a product over 0.1 eV lower in 8 of 28 repeated cases (by up to 1.19 eV), and to another sort of outcome in 3. On bare oxides alone, it found a lower one in 4 of 7. Products in which the halogen has also taken the site of one of the surface's O weren't sought, so the series leave out the few that turned up. "}, {"for": ["CH₃COCl", "NbCl₅", "SOCl₂"], "about": "A model of a step in thermal atomic layer etching. Materials and reagents are varied systematically, so this pair needn't be a known or workable etch. A star marks what is bound to the surface. Each gas is the one written molecule, though some would condense or form dimers, as those of Al and Ga do strongly. Plane-wave PAW DFT on slabs in the DFT code, with no zero-point terms. A learned potential proposed the structures, r²SCAN+rVV10 converged them, and any other method is a single point on those. This sort of step hasn't been checked against measurements on surfaces. RPBE has no dispersion term, so can put a state that dispersion binds, as it does a large adsorbed molecule, far too high. The methods' agreement is therefore also counted without it. A search with twice the effort and another seed led DFT to a highest saddle or a product over 0.1 eV lower in 8 of 28 repeated cases (by up to 1.19 eV), and to another sort of outcome in 3. On bare oxides alone, it found a lower one in 4 of 7. Products in which the halogen has also taken the site of one of the surface's O weren't sought, so the series leave out the few that turned up. "}], "members": [{"member": "CCl₄", "note": "O* + CCl₄ → O–CCl₃* + Cl*. The reacting Si is in a strained three-membered ring, so it's probably more reactive than most of a silica surface. It's on the prepared surface, which can rebuild to a lower form. It's to the product of this one path. Its own record lists a doubt.", "r²SCAN+rVV10": -1.75, "CCSD(T) on a cluster": -1.64, "HSE06-D3(BJ)": -1.78, "rev-vdW-DF2": -1.4, "RPBE": -0.4, "ωB97M-V on a cluster": -1.73}, {"member": "CH₃COCl", "note": "O* + CH₃COCl → O–CO(CH₃)* + Cl*. The reacting Si is in a strained three-membered ring, so it's probably more reactive than most of a silica surface. It's on the prepared surface, which can rebuild to a lower form. It's to the lowest product that was found, and not the path's own. Its own record lists a doubt.", "r²SCAN+rVV10": -1.72, "HSE06-D3(BJ)": -1.77, "rev-vdW-DF2": -1.38, "RPBE": -0.48, "ωB97M-V": -1.75}, {"member": "COCl₂", "note": "O* + COCl₂ → O–COCl* + Cl*. The reacting Si is in a strained three-membered ring, so it's probably more reactive than most of a silica surface. It's on the prepared surface, which can rebuild to a lower form. It's to the lowest product that was found, and not the path's own. Its own record lists a doubt.", "r²SCAN+rVV10": -1.78, "HSE06-D3(BJ)": -1.83, "rev-vdW-DF2": -1.42, "RPBE": -0.56, "ωB97M-V": -1.78}, {"member": "NbCl₅", "note": "O* + NbCl₅ → O–NbCl₄* + Cl*. The reacting Si is in a strained three-membered ring, so it's probably more reactive than most of a silica surface. It's on the prepared surface, which can rebuild to a lower form. It's to the lowest product that was found, and not the path's own. Its own record lists a doubt.", "r²SCAN+rVV10": -1.74, "HSE06-D3(BJ)": -1.89, "rev-vdW-DF2": -1.4, "RPBE": -0.24, "ωB97M-V": -1.83}, {"member": "PCl₃", "note": "O* + PCl₃ → O–PCl₂* + Cl*. The reacting Si is in a strained three-membered ring, so it's probably more reactive than most of a silica surface. It's on the prepared surface, which can rebuild to a lower form. It's to the lowest product that was found, and not the path's own. Its own record lists a doubt.", "r²SCAN+rVV10": -1.74, "HSE06-D3(BJ)": -1.82, "rev-vdW-DF2": -1.42, "RPBE": -0.39, "ωB97M-V": -1.77}, {"member": "POCl₃", "note": "O* + POCl₃ → O–POCl₂* + Cl*. The reacting Si is in a strained three-membered ring, so it's probably more reactive than most of a silica surface. It's on the prepared surface, which can rebuild to a lower form. Its own record lists a doubt.", "r²SCAN+rVV10": -2.06, "CCSD(T) on a cluster": -2.06, "HSE06-D3(BJ)": -2.16, "rev-vdW-DF2": -1.68, "RPBE": -0.73, "ωB97M-V": -2.08}, {"member": "SOCl₂", "note": "O* + SOCl₂ → O–SOCl* + Cl*. The reacting Si is in a strained three-membered ring, so it's probably more reactive than most of a silica surface. It's on the prepared surface, which can rebuild to a lower form. It's to the product of this one path. Its own record lists a doubt.", "r²SCAN+rVV10": -1.38, "HSE06-D3(BJ)": -1.48, "rev-vdW-DF2": -1.02, "RPBE": -0.14, "ωB97M-V": -1.46}, {"member": "SO₂Cl₂", "note": "O* + SO₂Cl₂ → O–SO₂Cl* + Cl*. The reacting Si is in a strained three-membered ring, so it's probably more reactive than most of a silica surface. It's on the prepared surface, which can rebuild to a lower form. It's to the lowest product that was found, and not the path's own. Its own record lists a doubt.", "r²SCAN+rVV10": -1.71, "HSE06-D3(BJ)": -1.83, "rev-vdW-DF2": -1.3, "RPBE": -0.38, "ωB97M-V": -1.78}], "agreement": {"margin": 0.03, "all methods but CCSD(T) on a cluster and RPBE and ωB97M-V on a cluster": {"on_each_member's_sign": {"agree": 8, "disagree": 0}, "on_each_pair's_order": {"agree": 13, "disagree": 3, "too_close_to_tell": 12}}, "all methods": {"on_each_member's_sign": {"agree": 8, "disagree": 0}, "on_each_pair's_order": {"agree": 13, "disagree": 8, "too_close_to_tell": 7}}, "HSE06-D3(BJ) against r²SCAN+rVV10": {"on_each_member's_sign": {"agree": 8, "disagree": 0}, "on_each_pair's_order": {"agree": 14, "disagree": 2, "too_close_to_tell": 12}, "mean_difference": -0.085, "mean_absolute_difference_as_percent_of_the_mean_size": 4.9, "mean_absolute_difference_in_changes_between_members_as_percent_of_their_mean_size": 26.2}, "rev-vdW-DF2 against r²SCAN+rVV10": {"on_each_member's_sign": {"agree": 8, "disagree": 0}, "on_each_pair's_order": {"agree": 16, "disagree": 0, "too_close_to_tell": 12}, "mean_difference": 0.358, "mean_absolute_difference_as_percent_of_the_mean_size": 20.6, "mean_absolute_difference_in_changes_between_members_as_percent_of_their_mean_size": 17.3}, "ωB97M-V against r²SCAN+rVV10": {"on_each_member's_sign": {"agree": 7, "disagree": 0}, "on_each_pair's_order": {"agree": 11, "disagree": 1, "too_close_to_tell": 9}, "mean_difference": -0.0457, "mean_absolute_difference_as_percent_of_the_mean_size": 2.6, "mean_absolute_difference_in_changes_between_members_as_percent_of_their_mean_size": 19.5}, "RPBE against r²SCAN+rVV10": {"on_each_member's_sign": {"agree": 8, "disagree": 0}, "on_each_pair's_order": {"agree": 17, "disagree": 0, "too_close_to_tell": 11}, "mean_difference": 1.32, "mean_absolute_difference_as_percent_of_the_mean_size": 76.1, "mean_absolute_difference_in_changes_between_members_as_percent_of_their_mean_size": 54.6}, "CCSD(T) on a cluster against r²SCAN+rVV10": {"on_each_member's_sign": {"agree": 2, "disagree": 0}, "on_each_pair's_order": {"agree": 1, "disagree": 0}, "mean_difference": 0.055, "mean_absolute_difference_as_percent_of_the_mean_size": 2.9, "mean_absolute_difference_in_changes_between_members_as_percent_of_their_mean_size": 35.5}}}]}